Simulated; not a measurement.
{"material": "amorphous Si₇₄Ta₂₆ oxide", "family": "silicate, aluminate and oxynitride glasses", "design": {"Al": 0, "Mg": 0, "Sr": 0, "La": 0, "Y": 0, "Sc": 0, "Ta": 26, "Ti": 0, "nitrogen": 0}, "nominal_atomic_percent": {"Si": 23.64, "Ta": 8.31, "O": 68.05}, "method": "One small cell of this glass, which a learned potential quenched from the melt. r²SCAN in the DFT code relaxed the atoms without spin, in a cell whose volume the potential had set, and HSE06 was run on the result. A gap lies between a cell's highest filled and lowest empty levels at Γ, so tail and defect states count. The formation energy is from the elements' crystals and O₂ and N₂ molecules, with no correction. The quench is many orders of magnitude faster than any real melt's, and the glass has no hydrogen or pores, so a deposited film may be denser or lighter. This composition may crystallise or unmix when it is really melted.", "check_against_measurements": "None of these values has been checked against measurements.", "atoms_in_the_cell": {"O": 56, "Si": 18, "Ta": 8}, "shows_crystalline_order": false, "formation_energy_ev_per_atom": -2.903, "r2scan_gap_ev": 4.023, "hse06_gap_ev": 5.137, "relaxation": {"converged": true, "steps": 13, "energy_change_ev": -0.327, "largest_force_left_ev_per_angstrom": 0.039}, "structure_from_the_learned_potential": {"cubic_cell_side_angstrom": 10.883, "positions_angstrom": {"O": [[0.075, 7.108, 2.488], [5.151, 2.197, 7.713], [1.074, 5.495, 8.203], [7.188, 2.387, 9.807], [4.919, 3.586, 10.125], [4.176, 5.591, 3.805], [1.669, 1.7, 4.165], [5.849, 5.444, 8.656], [5.965, 10.651, 6.951], [5.542, 0.436, 3.516], [1.525, 8.908, 4.321], [7.307, 1.8, 5.364], [8.373, 4.196, 5.017], [6.175, 10.483, 10.191], [7.975, 2.784, 2.806], [3.314, 2.072, 0.559], [8.242, 9.301, 7.73], [10.073, 9.511, 1.172], [4.378, 4.221, 1.661], [8.573, 7.052, 0.919], [8.814, 5.266, 2.71], [7.734, 7.667, 3.314], [1.172, 6.235, 5.56], [5.365, 3.37, 4.297], [9.084, 0.746, 10.478], [5.921, 2.039, 1.22], [1.31, 3.003, 1.907], [0.166, 10.316, 9.342], [1.332, 1.946, 6.71], [3.616, 0.956, 6.062], [0.547, 7.982, 7.397], [9.304, 9.858, 3.619], [7.567, 3.604, 7.386], [1.477, 8.212, 0.393], [10.422, 3.322, 3.659], [10.485, 1.887, 8.627], [4.612, 8.194, 9.341], [7.391, 9.316, 5.257], [4.066, 10.791, 8.582], [2.795, 6.225, 9.962], [4.871, 5.316, 6.252], [3.075, 3.535, 5.435], [3.802, 9.665, 0.174], [1.684, 3.837, 10.259], [10.455, 10.748, 6.879], [9.644, 7.845, 5.121], [9.851, 8.129, 9.654], [8.012, 0.278, 1.817], [0.211, 5.966, 10.724], [0.845, 1.399, 10.86], [6.329, 5.92, 2.056], [3.972, 6.908, 1.565], [3.04, 7.021, 7.305], [9.668, 2.332, 6.268], [6.022, 7.99, 6.998], [10.579, 0.938, 2.501]], "Si": [[0.551, 2.19, 3.083], [4.651, 2.962, 0.689], [8.488, 8.671, 4.31], [1.786, 2.609, 0.423], [8.219, 2.959, 6.062], [2.455, 2.019, 5.561], [10.727, 1.46, 7.083], [4.671, 0.692, 7.269], [10.59, 0.884, 9.875], [7.851, 6.468, 2.23], [6.92, 9.365, 6.775], [4.338, 4.447, 4.965], [8.93, 3.895, 3.518], [4.748, 5.655, 2.286], [9.53, 10.618, 2.216], [4.719, 9.834, 9.728], [1.456, 6.647, 7.119], [1.389, 5.361, 9.813]], "Ta": [[10.396, 7.667, 0.578], [6.143, 3.467, 8.66], [3.226, 7.802, 0.096], [0.469, 7.52, 4.277], [6.425, 1.93, 3.668], [7.262, 0.907, 0.155], [10.159, 9.2, 8.098], [4.884, 6.673, 7.623]]}}, "structure_relaxed_by_dft": {"cubic_cell_side_angstrom": 10.883, "positions_angstrom": {"O": [[0.031, 7.147, 2.449], [5.284, 2.164, 7.732], [1.083, 5.499, 8.177], [7.284, 2.539, 9.876], [4.845, 3.506, 10.076], [4.175, 5.536, 3.787], [1.69, 1.722, 4.179], [5.79, 5.455, 8.711], [5.961, 10.6, 6.947], [5.727, 0.556, 3.588], [1.338, 8.92, 4.318], [7.46, 1.747, 5.627], [8.316, 4.156, 4.997], [6.198, 10.447, 10.083], [7.945, 2.746, 2.822], [3.207, 2.032, 0.52], [8.253, 9.276, 7.664], [10.106, 9.513, 1.195], [4.437, 4.085, 1.681], [8.584, 6.993, 0.88], [8.825, 5.25, 2.723], [7.708, 7.658, 3.231], [1.185, 6.233, 5.562], [5.413, 3.419, 4.514], [9.008, 0.632, 10.198], [5.812, 1.842, 1.009], [1.283, 3.023, 1.922], [0.263, 10.341, 9.279], [1.428, 1.879, 6.751], [3.715, 1.02, 6.031], [0.511, 7.999, 7.357], [9.137, 9.935, 3.601], [7.637, 3.692, 7.457], [1.523, 8.179, 0.44], [10.41, 3.311, 3.684], [10.572, 1.953, 8.634], [4.586, 8.192, 9.304], [7.269, 9.226, 5.212], [4.052, 10.808, 8.571], [2.82, 6.226, 9.938], [4.784, 5.387, 6.299], [3.042, 3.573, 5.456], [3.843, 9.643, 0.17], [1.643, 3.848, 10.261], [10.393, 10.825, 6.898], [9.583, 7.87, 5.062], [9.86, 8.212, 9.654], [8.087, 0.307, 1.643], [0.231, 6.024, 10.668], [0.68, 1.426, 0.047], [6.346, 5.824, 2.047], [3.989, 6.799, 1.539], [3.003, 7.098, 7.318], [9.83, 2.512, 6.288], [6.022, 7.958, 7.061], [10.573, 0.936, 2.572]], "Si": [[0.555, 2.196, 3.109], [4.588, 2.855, 0.636], [8.416, 8.668, 4.259], [1.698, 2.611, 0.423], [8.33, 3.036, 6.173], [2.491, 2.034, 5.563], [10.783, 1.506, 7.098], [4.714, 0.695, 7.273], [10.569, 0.867, 9.816], [7.849, 6.428, 2.203], [6.916, 9.314, 6.756], [4.314, 4.487, 5.027], [8.913, 3.866, 3.51], [4.764, 5.555, 2.272], [9.541, 10.625, 2.21], [4.708, 9.834, 9.706], [1.444, 6.667, 7.102], [1.404, 5.375, 9.779]], "Ta": [[10.377, 7.663, 0.567], [6.18, 3.495, 8.715], [3.238, 7.78, 0.126], [0.403, 7.476, 4.267], [6.557, 2.014, 3.983], [7.25, 0.899, 0.065], [10.16, 9.231, 8.077], [4.826, 6.71, 7.71]]}}, "run_times": ["a learned potential's quench at 7 K/ps in LAMMPS, 4 melts to a run, 4 runs (397 to 404 atoms): 2,493 to 3,990 s each on 4 vCPUs (AMD EPYC, Intel Xeon).", "a learned potential's quench of 6 small cells in LAMMPS (78 atoms): 181 s on 4 vCPUs (AMD EPYC).", "r²SCAN relaxation, 6 runs (78 to 82 atoms): 32 to 181 s each on 16 vCPUs (AMD EPYC, Intel Xeon).", "r²SCAN single point, 6 runs (78 to 82 atoms): 8 to 17 s each on 16 vCPUs (Intel Xeon).", "HSE06 single point, 6 runs (78 to 82 atoms): 22 to 65 s each on 16 vCPUs (Intel Xeon)."]}